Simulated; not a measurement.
{"property": "ideal tensile strength", "host": "W", "host_structure": "bcc", "load": "tension along [1 0 0]", "guest": "Cr on 1 of 16 W sites", "cell": "W15Cr", "series": ["The ideal strength of bcc W in tension along [1 0 0], with a guest on 1 of 16 W sites", "The ideal strength of bcc W in tension along [1 0 0], by its share of Cr on W sites"], "definition": "The crystal is stretched along [1 0 0], which is z, with its atoms and the other five stresses relaxed. The x axis is along [0 1 0]. The guests form an ordered, neutral superlattice, whether or not so much would dissolve. Its planes of guests can set the peak, so a random solution's strength may be quite different. The ideal strength is the first peak of the true stress against the engineering strain, along a path that keeps the cell's periodicity and the symmetry that the load leaves. It is an upper bound for a crystal with no defects, and real ones usually fail far below it.", "method": "r²SCAN, PBEsol and RPBE each relaxed the crystal and followed its own path, in VASP 6.6.1 (a patched build), in a cell of 16 atoms with 432 k-points and Methfessel–Paxton smearing of 0.2 eV. All values are from plane waves to 600 eV and the PAW datasets W_sv_GW and Cr_sv_GW. Stresses were corrected for the basis's Pulay stress. An optimiser of ours relaxed whatever the load's symmetry leaves free, until what was left should change the stress by about 1% or 0.02 GPa, though a point, even the peak, can be some 6% high where the crystal is about to give way. The highest point was then nudged, within that symmetry, and relaxed again more tightly. A fall of under 2% or 0.12 GPa isn't counted as a peak. The peak is the highest calculated point, so its strain can be off by half a step, and its stress can be about 2% low. The runs had no spin. With no load, the cell was also relaxed from a shake, which found nothing over 0.015 eV lower. The pure host's path, on its own usual k-mesh, was tested near its highest stress, and further back if it was unstable there. The test took the phonons by finite displacements (Phonopy), at the 32 wavevectors of a supercell of 32 atoms with 216 k-points, and long waves in every direction from the elastic constants under that stress. It misses instabilities at other wavevectors, and any that has healed by that strain. Wavevectors are in the conventional cell's reciprocal vectors. There is no spin–orbit coupling, zero-point motion or temperature.", "known_errors": "Values of this sort haven't been checked against measurements. In a sample of cases, a finer k-mesh with less smearing moved most peaks by under 1%, but several metals' by up to 7%. Where a curve pauses, the mesh can also decide whether that pause counts as the first peak, and so change the value severalfold. Single points in a second code, our DFT code, on the same structures gave most peak stresses within 2%, and all over 1 GPa within 6%. A metal's first slope is less certain than its peak. In tests of a metal with a guest, the finer mesh moved changes from the pure host of under 20% by up to 2 percentage points, so a smaller change means little.", "doubts": ["Some of these results are doubtful; see the notes after them."], "peak_stress_GPa": {"r2SCAN": 31.5, "PBEsol": 28.9, "RPBE": 26.7}, "strain_at_the_peak_percent": {"r2SCAN": 15.0, "PBEsol": 12.5, "RPBE": 12.5}, "how_the_path_ends": {"r2SCAN, PBEsol and RPBE": "The stress passes through a smooth peak."}, "earlier_instability": "Whether a distortion that the path forbids sets in earlier wasn't tested. In r²SCAN, in the pure host, no tested phonon or long wave is clearly unstable at a strain of 12.5%, where the stress is 96% of its highest.", "pure_host_peak_stress_on_the_same_k_points_GPa": {"r2SCAN": 32.3, "PBEsol": 29.8, "RPBE": 27.4}, "agreement_on_the_change": "The methods agree on the sign. They span 0.5 percentage points, or 18% of their mean size.", "unstrained_crystal": {"space_group": "Pm-3m (221)", "conventional_cell_to_which_the_indices_refer_as_a_mean_over_the_supercell": {"r2SCAN": {"a_ang": 3.151}, "PBEsol": {"a_ang": 3.137}, "RPBE": {"a_ang": 3.18}}, "volume_that_the_guest_adds_good_to_about_1_r2SCAN_ang3": -3.9, "structure_r2SCAN": {"cell_ang": [[0.0, 6.301, 0.0], [6.301, 0.0, 0.0], [0.0, 0.0, -6.301]], "atoms_ang": ["W 1.562 4.739 -4.739", "W 4.739 1.562 -4.739", "W 0.000 0.000 -3.151", "W 1.562 1.562 -1.562", "W 3.151 0.000 0.000", "W 0.000 3.151 0.000", "W 1.562 1.562 -4.739", "W 3.151 3.151 -3.151", "W 4.739 1.562 -1.562", "W 1.562 4.739 -1.562", "W 3.151 3.151 0.000", "W 4.739 4.739 -4.739", "W 0.000 3.151 -3.151", "W 3.151 0.000 -3.151", "W 4.739 4.739 -1.562", "Cr 0.000 0.000 0.000"]}}, "path_r2SCAN": {"columns": ["strain_percent", "stress_GPa", "energy_meV_per_atom", "volume_change_percent", "strain_along_x_percent", "strain_along_y_percent", "the_W–W_bond_that_stretches_most_ang"], "rows": ["0.0 | -0.02 | 0.0 | 0.0 | 0.0 | 0.0 | 3.177", "1.0 | 4.19 | 2.0 | 0.5 | -0.3 | -0.3 | 3.209", "2.5 | 9.99 | 12.4 | 1.1 | -0.7 | -0.7 | 3.257", "5.0 | 18.6 | 46.9 | 2.2 | -1.3 | -1.3 | 3.339", "7.5 | 25.5 | 99.3 | 3.3 | -2.0 | -2.0 | 3.419", "10.0 | 29.6 | 163.9 | 4.1 | -2.7 | -2.7 | 3.503", "12.5 | 31.3 | 233.8 | 4.7 | -3.5 | -3.5 | 3.595", "15.0 | 31.5 | 304.4 | 5.0 | -4.4 | -4.4 | 3.714", "17.5 | 31.1 | 373.8 | 5.3 | -5.3 | -5.3 | 3.828", "20.0 | 28.5 | 438.6 | 5.2 | -6.4 | -6.4 | 3.947"]}, "path_PBEsol_strain_percent_and_stress_GPa": "0.0 0.0; 1.0 3.98; 2.5 9.54; 5.0 17.9; 7.5 24.4; 10.0 28.2; 12.5 28.9; 15.0 28.7; 17.5 27.5", "path_RPBE_strain_percent_and_stress_GPa": "0.0 0.03; 1.0 3.72; 2.5 8.86; 5.0 16.3; 7.5 22.2; 10.0 25.7; 12.5 26.7; 15.0 26.5; 17.5 25.6", "at_the_highest_stress_r2SCAN": {"space_group": "P4/mmm (123)", "stresses_xx_yy_zz_yz_xz_xy_GPa_tension_positive": [-0.01, -0.01, 31.5, 0.0, 0.0, 0.0], "bonds_in_the_cell_with_their_lengths_unstrained_and_here_ang": ["4 W–W: 3.18 to 3.71", "2 W–Cr: 3.15 to 3.62", "6 W–W: 3.15 to 3.62", "4 W–W: 3.12 to 3.53", "8 W–W: 2.72 to 2.81", "16 W–W: 2.74 to 2.83", "8 W–W: 2.75 to 2.84", "4 more sets", "12 W–W: 3.15 to 3.01", "4 W–Cr: 3.15 to 3.01", "8 W–W: 3.18 to 3.03"], "structure": {"cell_ang": [[0.0, 6.022, 0.0], [6.022, 0.0, 0.0], [0.0, 0.0, -7.247]], "atoms_ang": ["W 1.494 4.528 -5.480", "W 4.528 1.494 -5.480", "W 0.000 0.000 -3.623", "W 1.494 1.494 -1.767", "W 3.011 0.000 0.000", "W 0.000 3.011 0.000", "W 1.494 1.494 -5.480", "W 3.011 3.011 -3.623", "W 4.528 1.494 -1.767", "W 1.494 4.528 -1.767", "W 3.011 3.011 0.000", "W 4.528 4.528 -5.480", "W 0.000 3.011 -3.623", "W 3.011 0.000 -3.623", "W 4.528 4.528 -1.767", "Cr 0.000 0.000 0.000"]}}, "notes_on_the_results": {"doubts": ["At the highest stress, r²SCAN has a state with moments of up to 1.68 μB that is 2.0 meV an atom lower. On the same structure its stress is about 31.2 GPa, against 31.5 without spin."]}, "run_times": ["r²SCAN relaxation of the crystal, in VASP, 2 runs (1 atoms): 32 to 237 s each on 16 vCPUs (AMD EPYC).", "r²SCAN relaxations of the crystal with its guest, in VASP (16 atoms): 3,460 s on 32 vCPUs (AMD EPYC).", "r²SCAN relaxations along the path, in VASP, 4 runs (16 atoms): 1,089 to 1,641 s each on 32 vCPUs (AMD EPYC, Intel Xeon).", "r²SCAN relaxations along the path, in VASP, 2 runs (1 atoms): 268 to 558 s each on 16 vCPUs (AMD EPYC, Intel Xeon).", "r²SCAN phonons and stiffness of the unstrained crystal, in VASP (32 atoms): 3,227 s on 32 vCPUs (AMD EPYC).", "r²SCAN phonons and stiffness of the strained crystal, in VASP (32 atoms): 3,021 s on 32 vCPUs (AMD EPYC).", "r²SCAN single point at the peak, and a trial of moments, in VASP (16 atoms): 1,550 s on 32 vCPUs (AMD EPYC).", "PBEsol relaxation of the crystal, in VASP (16 atoms): 368 s on 32 vCPUs (AMD EPYC).", "PBEsol relaxations along the path, in VASP, 3 runs (16 atoms): 450 to 1,411 s each on 32 vCPUs (AMD EPYC).", "PBEsol relaxation of the crystal, in VASP (1 atoms): 34 s on 16 vCPUs (Intel Xeon).", "PBEsol relaxations along the path, in VASP (1 atoms): 265 s on 16 vCPUs (AMD EPYC).", "RPBE relaxation of the crystal, in VASP (16 atoms): 512 s on 32 vCPUs (AMD EPYC).", "RPBE relaxations along the path, in VASP, 3 runs (16 atoms): 921 to 1,432 s each on 32 vCPUs (AMD EPYC).", "RPBE relaxation of the crystal, in VASP (1 atoms): 74 s on 16 vCPUs (AMD EPYC).", "RPBE relaxations along the path, in VASP (1 atoms): 141 s on 16 vCPUs (Intel Xeon)."]}